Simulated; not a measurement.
{"property": "ideal tensile strength", "host": "BAs", "host_structure": "zinc-blende", "load": "tension along [2 1 1]", "series": ["Ideal strengths of zinc-blende BAs", "The ideal strength of zinc-blende crystals in tension along [2 1 1]"], "definition": "The crystal is stretched along [2 1 1], which is z, with its atoms and the other five stresses relaxed. The x axis is along [0 1 -1]. The ideal strength is the first peak of the true stress against the engineering strain, along a path that keeps the cell's periodicity and the symmetry that the load leaves. It is an upper bound for a crystal with no defects, and real ones usually fail far below it.", "method": "r²SCAN, PBEsol and RPBE each relaxed the crystal and followed its own path, in VASP 6.6.1 (a patched build), in a cell of 2 atoms with 10,648 k-points and Gaussian smearing of 0.1 eV. All values are from plane waves to 600 eV and the PAW datasets B_GW and As_d. Stresses were corrected for the basis's Pulay stress. An optimiser of ours relaxed whatever the load's symmetry leaves free, until what was left should change the stress by about 1% or 0.02 GPa, though a point, even the peak, can be some 6% high where the crystal is about to give way. The highest point was then nudged, within that symmetry, and relaxed again more tightly. A fall of under 2% or 0.03 GPa isn't counted as a peak. The peak is the highest calculated point, so its strain can be off by half a step, and its stress can be about 2% low. HSE06 is a single point at r²SCAN's peak, on 216 k-points. Its stress is the slope of its energy along that path, with r²SCAN's change to the finer mesh added, so it only estimates its own peak. The runs had no spin, and at the highest stress a start from parallel moments found no lower state. r²SCAN's path was tested near its highest stress, and further back if it was unstable there. The test took the phonons by finite displacements (Phonopy), at the 16 wavevectors of a supercell of 32 atoms with 96 k-points, and long waves in every direction from the elastic constants under that stress. It misses instabilities at other wavevectors, and any that has healed by that strain. Wavevectors are in the conventional cell's reciprocal vectors. Gaps are those on the k-mesh. There is no spin–orbit coupling, zero-point motion or temperature.", "known_errors": "On the cases calculated so far, the main method missed its check against published measurements, most of them taken from abstracts or at second hand: the limit in tension should be at least the strength of the best whiskers, nanowires and sheets, and was 2.4 times that at the median of 31 axes. But it was over 10% below in 5, mostly fcc metals along [1 1 0], whose measurements are themselves doubtful. Over all, the order was right in 84% of the pairs whose measurements differ by over 30%. In a sample of cases, a finer k-mesh with less smearing moved most peaks by under 1%, but several metals' by up to 7%. Where a curve pauses, the mesh can also decide whether that pause counts as the first peak, and so change the value severalfold. Single points in a second code, our DFT code, on the same structures gave most peak stresses within 2%, and all over 1 GPa within 6%. Where PBEsol's peak was estimated in the same way as HSE06's, as a test, it missed that functional's own by 1% at the median, but by over 10% in a few cases.", "peak_stress_GPa": {"r2SCAN": 29.8, "PBEsol": 30.7, "RPBE": 26.1, "HSE06": 32.6}, "agreement": "The methods span 6.5 GPa, or 22% of their mean size.", "strain_at_the_peak_percent": {"r2SCAN": 16.2, "PBEsol": 17.5, "RPBE": 15.0}, "how_the_path_ends": {"r2SCAN, PBEsol and RPBE": "The stress passes through a smooth peak."}, "earlier_instability": "In r²SCAN no tested phonon or long wave is clearly unstable at a strain of 15.0%, where the stress is 100% of its highest.", "peak_stress_over_modulus_under_this_load_r2SCAN": 0.094, "unstrained_crystal": {"space_group": "F-43m (216)", "conventional_cell_to_which_the_indices_refer": {"r2SCAN": {"a_ang": 4.786}, "PBEsol": {"a_ang": 4.767}, "RPBE": {"a_ang": 4.839}}, "modulus_under_this_load_from_the_elastic_constants_r2SCAN_GPa": 318, "the_same_from_a_parabola_through_the_path's_first_three_points_r2SCAN_GPa": 318, "structure_r2SCAN": {"cell_ang": [[0.0, 2.763, 1.954], [-1.692, 0.0, 2.931], [1.692, 0.0, 2.931]], "atoms_ang": ["B 0.000 0.000 0.000", "As 0.000 0.691 1.954"]}}, "path_r2SCAN": {"columns": ["strain_percent", "stress_GPa", "energy_meV_per_atom", "volume_change_percent", "strain_along_x_percent", "strain_along_y_percent", "the_B–As_bond_that_stretches_most_ang", "gap_eV"], "rows": ["0.0 | 0.0 | 0.0 | 0.0 | 0.0 | 0.0 | 2.072 | 1.37", "1.0 | 3.12 | 1.4 | 0.8 | -0.1 | -0.1 | 2.086 | 1.3", "2.5 | 7.53 | 8.2 | 1.9 | -0.3 | -0.2 | 2.107 | 1.2", "5.0 | 14.2 | 31.4 | 3.9 | -0.6 | -0.5 | 2.146 | 1.01", "7.5 | 19.8 | 67.5 | 6.0 | -0.8 | -0.7 | 2.189 | 0.83", "10.0 | 24.4 | 114.2 | 8.1 | -0.9 | -0.9 | 2.239 | 0.66", "12.5 | 27.8 | 169.2 | 10.2 | -1.0 | -1.1 | 2.296 | 0.56", "15.0 | 29.7 | 229.6 | 12.4 | -1.0 | -1.2 | 2.364 | 0.42", "16.2 | 29.8 | 260.7 | 13.6 | -1.1 | -1.2 | 2.407 | 0.32", "17.5 | 29.7 | 291.7 | 14.7 | -1.1 | -1.3 | 2.447 | 0.22", "18.1 | 28.9 | 306.6 | 15.3 | -1.1 | -1.3 | 2.477 | 0.22", "18.8 | 27.9 | 321.4 | 15.9 | -1.1 | -1.3 | 2.509 | 0.22", "20.0 | 24.4 | 348.6 | 17.2 | -1.1 | -1.2 | 2.59 | 0.11"]}, "tests_of_stability_r2SCAN": {"columns": ["strain_percent", "lowest_phonon", "stiffness_of_the_softest_long_wave_GPa"], "rows": ["15.0 | 4.21 THz at q = (0.5, 0.5, 0) | 33.3"]}, "path_PBEsol_strain_percent_and_stress_GPa": "0.0 0.01; 1.0 3.02; 2.5 7.32; 5.0 13.8; 7.5 19.5; 10.0 24.2; 12.5 27.8; 15.0 30.2; 17.5 30.7; 18.8 30.3; 20.0 28.2", "path_RPBE_strain_percent_and_stress_GPa": "0.0 -0.01; 1.0 2.8; 2.5 6.78; 5.0 12.7; 7.5 17.8; 10.0 21.8; 12.5 24.7; 15.0 26.1; 17.5 25.5", "at_the_highest_stress_r2SCAN": {"space_group": "Cm (8)", "stresses_xx_yy_zz_yz_xz_xy_GPa_tension_positive": [0.01, 0.04, 29.8, -0.01, 0.0, 0.0], "bonds_in_the_cell_with_their_lengths_unstrained_and_here_ang": ["1 B–As: 2.07 to 2.41", "2 B–As: 2.07 to 2.11", "1 B–As: 2.07 to 2.06"], "structure": {"cell_ang": [[0.0, 2.729, 2.267], [-1.674, 0.0, 3.407], [1.674, 0.0, 3.407]], "atoms_ang": ["B 0.000 0.008 -0.021", "As 0.000 0.674 2.291"]}}, "gaps_there_on_HSE06's_mesh_eV": {"HSE06": 0.88, "r2SCAN": 0.32}, "run_times": ["r²SCAN relaxation of the crystal, in VASP (2 atoms): 215 s on 16 vCPUs (AMD EPYC).", "r²SCAN relaxations along the path, in VASP, 4 runs (2 atoms): 630 to 1,310 s each on 16 vCPUs (AMD EPYC, Intel Xeon).", "r²SCAN single point at the peak, and a trial of moments, in VASP (2 atoms): 1,041 s on 16 vCPUs (Intel Xeon).", "HSE06 single point at the peak, in VASP (2 atoms): 233 s on 32 vCPUs (Intel Xeon).", "r²SCAN single point at the peak, in VASP (2 atoms): 16 s on 16 vCPUs (AMD EPYC).", "r²SCAN phonons and stiffness of the unstrained crystal, in VASP (32 atoms): 1,911 s on 32 vCPUs (AMD EPYC).", "r²SCAN phonons and stiffness of the strained crystal, in VASP (32 atoms): 3,457 s on 32 vCPUs (AMD EPYC).", "PBEsol relaxation of the crystal, in VASP (2 atoms): 19 s on 16 vCPUs (Intel Xeon).", "PBEsol relaxations along the path, in VASP, 2 runs (2 atoms): 570 to 1,225 s each on 16 vCPUs (AMD EPYC).", "RPBE relaxation of the crystal, in VASP (2 atoms): 25 s on 16 vCPUs (AMD EPYC).", "RPBE relaxations along the path, in VASP, 2 runs (2 atoms): 202 to 1,215 s each on 16 vCPUs (AMD EPYC)."]}